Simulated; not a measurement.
{"series": "Ordered monolayers: R–PO(OH)₂ → RPO₃H* + ½ H₂; bare β-Mo₂N(001), with an N-rich top layer; 3.69 molecules per nm²", "what_changes": "the tail", "about": "These values are gathered from the members' own records, and the series may have further members that aren't given here. A pair of members is compared in the methods that have both. The methods disagree on it if two put it in opposite orders, each by more than any stated margin, and it's otherwise too close to tell if one is within that margin. Signs are counted likewise. A percentage is null where the mean size is within the margin. Agreement between methods doesn't show that they're right.", "quantities": [{"quantity": "the energy of the equation, per molecule, in eV", "methods_and_checks": ["Plane-wave PAW DFT in VASP 6.6.1, at 0 K with no vibrations. rev-vdW-DF2 relaxed the structures, and r²SCAN+rVV10, optB88-vdW and BEEF-vdW are single points on those. These calculations missed our marks against measured monolayers, as their changes of work function are off by 69 to 87%, mostly too negative, and their energies are unchecked. A second, harder search of 55 random layers found a packing over 0.1 eV lower for 3 of them, by up to 0.3 eV (16%). It moved their changes of work function, which depend strongly on the packing, by about 0.14 eV (12%) on average, and by up to 1.6 eV."], "members": [{"member": "R = butyl", "rev-vdW-DF2": -3.08, "r²SCAN+rVV10": -3.37, "optB88-vdW": -3.32, "BEEF-vdW": -2.55}, {"member": "R = phenyl", "rev-vdW-DF2": -3.17, "r²SCAN+rVV10": -3.49, "optB88-vdW": -3.41, "BEEF-vdW": -2.63}, {"member": "R = octyl", "rev-vdW-DF2": -3.38, "r²SCAN+rVV10": -3.68, "optB88-vdW": -3.75, "BEEF-vdW": -2.83}, {"member": "R = 1H,1H,2H,2H-perfluorodecyl", "rev-vdW-DF2": -3.37, "r²SCAN+rVV10": -3.82, "optB88-vdW": -3.95, "BEEF-vdW": -3.07}, {"member": "R = dodecyl", "rev-vdW-DF2": -3.72, "r²SCAN+rVV10": -4.03, "optB88-vdW": -4.24, "BEEF-vdW": -3.07}, {"member": "R = octadecyl", "rev-vdW-DF2": -4.25, "r²SCAN+rVV10": -4.57, "optB88-vdW": -4.98, "BEEF-vdW": -3.46}], "agreement": {"margin": 0.1, "all methods": {"on_each_member's_sign": {"agree": 6, "disagree": 0}, "on_each_pair's_order": {"agree": 12, "disagree": 0, "too_close_to_tell": 3}}, "r²SCAN+rVV10 against rev-vdW-DF2": {"on_each_member's_sign": {"agree": 6, "disagree": 0}, "on_each_pair's_order": {"agree": 13, "disagree": 0, "too_close_to_tell": 2}, "mean_difference": -0.332, "mean_absolute_difference_as_percent_of_the_mean_size": 9.5, "mean_absolute_difference_in_changes_between_members_as_percent_of_their_mean_size": 11.6}, "optB88-vdW against rev-vdW-DF2": {"on_each_member's_sign": {"agree": 6, "disagree": 0}, "on_each_pair's_order": {"agree": 13, "disagree": 0, "too_close_to_tell": 2}, "mean_difference": -0.447, "mean_absolute_difference_as_percent_of_the_mean_size": 12.8, "mean_absolute_difference_in_changes_between_members_as_percent_of_their_mean_size": 48.2}, "BEEF-vdW against rev-vdW-DF2": {"on_each_member's_sign": {"agree": 6, "disagree": 0}, "on_each_pair's_order": {"agree": 12, "disagree": 0, "too_close_to_tell": 3}, "mean_difference": 0.56, "mean_absolute_difference_as_percent_of_the_mean_size": 16.0, "mean_absolute_difference_in_changes_between_members_as_percent_of_their_mean_size": 37.5}}}, {"quantity": "the change of work function, in eV", "methods_and_checks": ["Plane-wave PAW DFT in VASP 6.6.1, at 0 K with no vibrations. rev-vdW-DF2 relaxed the structures, and r²SCAN+rVV10, optB88-vdW and BEEF-vdW are single points on those. These calculations missed our marks against measured monolayers, as their changes of work function are off by 69 to 87%, mostly too negative, and their energies are unchecked. A second, harder search of 55 random layers found a packing over 0.1 eV lower for 3 of them, by up to 0.3 eV (16%). It moved their changes of work function, which depend strongly on the packing, by about 0.14 eV (12%) on average, and by up to 1.6 eV."], "members": [{"member": "R = butyl", "rev-vdW-DF2": -0.32, "r²SCAN+rVV10": -0.1, "optB88-vdW": -0.26, "BEEF-vdW": -0.14}, {"member": "R = phenyl", "rev-vdW-DF2": -0.79, "r²SCAN+rVV10": -0.58, "optB88-vdW": -0.74, "BEEF-vdW": -0.6}, {"member": "R = octyl", "rev-vdW-DF2": -0.41, "r²SCAN+rVV10": -0.2, "optB88-vdW": -0.36, "BEEF-vdW": -0.24}, {"member": "R = 1H,1H,2H,2H-perfluorodecyl", "rev-vdW-DF2": 1.34, "r²SCAN+rVV10": 1.57, "optB88-vdW": 1.4, "BEEF-vdW": 1.54}, {"member": "R = dodecyl", "rev-vdW-DF2": -0.41, "r²SCAN+rVV10": -0.19, "optB88-vdW": -0.35, "BEEF-vdW": -0.23}, {"member": "R = octadecyl", "rev-vdW-DF2": -0.41, "r²SCAN+rVV10": -0.2, "optB88-vdW": -0.36, "BEEF-vdW": -0.23}], "agreement": {"margin": 0.3, "all methods": {"on_each_member's_sign": {"agree": 2, "disagree": 0, "too_close_to_tell": 4}, "on_each_pair's_order": {"agree": 9, "disagree": 0, "too_close_to_tell": 6}}, "r²SCAN+rVV10 against rev-vdW-DF2": {"on_each_member's_sign": {"agree": 2, "disagree": 0, "too_close_to_tell": 4}, "on_each_pair's_order": {"agree": 9, "disagree": 0, "too_close_to_tell": 6}, "mean_difference": 0.217, "mean_absolute_difference_as_percent_of_the_mean_size": 35.3, "mean_absolute_difference_in_changes_between_members_as_percent_of_their_mean_size": 1.3}, "optB88-vdW against rev-vdW-DF2": {"on_each_member's_sign": {"agree": 5, "disagree": 0, "too_close_to_tell": 1}, "on_each_pair's_order": {"agree": 9, "disagree": 0, "too_close_to_tell": 6}, "mean_difference": 0.055, "mean_absolute_difference_as_percent_of_the_mean_size": 9.0, "mean_absolute_difference_in_changes_between_members_as_percent_of_their_mean_size": 0.8}, "BEEF-vdW against rev-vdW-DF2": {"on_each_member's_sign": {"agree": 2, "disagree": 0, "too_close_to_tell": 4}, "on_each_pair's_order": {"agree": 9, "disagree": 0, "too_close_to_tell": 6}, "mean_difference": 0.183, "mean_absolute_difference_as_percent_of_the_mean_size": 29.9, "mean_absolute_difference_in_changes_between_members_as_percent_of_their_mean_size": 1.6}}}]}